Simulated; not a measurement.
{"series": "WSi2 (C11b) with any excess held in solution", "what_changes": "the composition", "about": "These values are gathered from the members' own records, and the series may have further members that aren't given here. A pair of members is compared in the methods that have both. The methods disagree on it if two put it in opposite orders, each by more than any stated margin, and it's otherwise too close to tell if one is within that margin. Signs are counted likewise. A percentage is null where the mean size is within the margin. Agreement between methods doesn't show that they're right.", "quantities": [{"quantity": "the activation energy for carrying Si through the bulk, in the direction where it's least, in eV", "methods_and_checks": ["Plane-wave DFT, on the structures of each member's meta-GGA, which began from a learned potential's search. PBEsol and RPBE are single points. An activation energy is the slope of the net transport's Arrhenius plot at 300 °C, with dilute defects in equilibrium, and includes their formation. In a compound a tracer's can be lower. This method missed its lab check. The main method differed from the measured values of 12 energies of vacancies' formation and migration by 12% on average; 5 elements' activation energies of self-diffusion by 3% on average; 5 elements' diffusion coefficients at high temperatures by a factor of 6.9 on average (all too low); 7 tracers' activation energies in compounds by 27% on average (5 too high); and 4 tracers' diffusion coefficients in compounds by a factor of 110 on average (all too low). Those are in Al, Co, Cu, Mo, MoSi2, Ni2Si, Ni3Al, NiAl, TiAl and W, and we found no firm value for Ru, Rh or Ir. Only the compounds' tracers were outside our limits. Compounds were taken as exactly stoichiometric, though a slight excess of one element can move their energies by more than these misses."], "members": [{"member": "0.2 at.% more W", "note": "For the W antisite with a vacancy: The potential's search left paths untried or unsettled that might be lower along c. The search found other magnetic states, lower by up to 0.08 eV in r²SCAN. Their energies are used, but their structures weren't relaxed again. r²SCAN tends to overstate metals' magnetism. This crystal has few states at its Fermi level, so its defects' energies settle slowly with the cell. ", "r²SCAN": 1.33, "PBEsol": 1.34, "RPBE": 1.14}, {"member": "stoichiometric", "note": "For the W antisite with a vacancy: The potential's search left paths untried or unsettled that might be lower along c. The search found other magnetic states, lower by up to 0.08 eV in r²SCAN. Their energies are used, but their structures weren't relaxed again. r²SCAN tends to overstate metals' magnetism. This crystal has few states at its Fermi level, so its defects' energies settle slowly with the cell. ", "r²SCAN": 2.68, "PBEsol": 2.67, "RPBE": 2.34}, {"member": "0.2 at.% more Si", "note": "For the Si antisite with a vacancy: The potential's search left paths untried or unsettled that might be lower. This crystal has few states at its Fermi level, so its defects' energies settle slowly with the cell. ", "r²SCAN": 3.69, "PBEsol": 3.66, "RPBE": 3.2}], "agreement": {"margin": 0.05, "all methods": {"on_each_member's_sign": {"agree": 3, "disagree": 0}, "on_each_pair's_order": {"agree": 3, "disagree": 0}}, "PBEsol against r²SCAN": {"on_each_member's_sign": {"agree": 3, "disagree": 0}, "on_each_pair's_order": {"agree": 3, "disagree": 0}, "mean_difference": -0.01, "mean_absolute_difference_as_percent_of_the_mean_size": 0.6, "mean_absolute_difference_in_changes_between_members_as_percent_of_their_mean_size": 1.7}, "RPBE against r²SCAN": {"on_each_member's_sign": {"agree": 3, "disagree": 0}, "on_each_pair's_order": {"agree": 3, "disagree": 0}, "mean_difference": -0.34, "mean_absolute_difference_as_percent_of_the_mean_size": 13.2, "mean_absolute_difference_in_changes_between_members_as_percent_of_their_mean_size": 12.7}}}, {"quantity": "the activation energy for carrying W through the bulk, in the direction where it's least, in eV", "methods_and_checks": ["Plane-wave DFT, on the structures of each member's meta-GGA, which began from a learned potential's search. PBEsol and RPBE are single points. An activation energy is the slope of the net transport's Arrhenius plot at 300 °C, with dilute defects in equilibrium, and includes their formation. In a compound a tracer's can be lower. This method missed its lab check. The main method differed from the measured values of 12 energies of vacancies' formation and migration by 12% on average; 5 elements' activation energies of self-diffusion by 3% on average; 5 elements' diffusion coefficients at high temperatures by a factor of 6.9 on average (all too low); 7 tracers' activation energies in compounds by 27% on average (5 too high); and 4 tracers' diffusion coefficients in compounds by a factor of 110 on average (all too low). Those are in Al, Co, Cu, Mo, MoSi2, Ni2Si, Ni3Al, NiAl, TiAl and W, and we found no firm value for Ru, Rh or Ir. Only the compounds' tracers were outside our limits. Compounds were taken as exactly stoichiometric, though a slight excess of one element can move their energies by more than these misses."], "members": [{"member": "0.2 at.% more W", "note": "For the W antisite with a vacancy: The potential's search left paths untried or unsettled that might be lower along c. The search found other magnetic states, lower by up to 0.08 eV in r²SCAN. Their energies are used, but their structures weren't relaxed again. r²SCAN tends to overstate metals' magnetism. This crystal has few states at its Fermi level, so its defects' energies settle slowly with the cell. ", "r²SCAN": 1.24, "PBEsol": 1.21, "RPBE": 1.12}, {"member": "stoichiometric", "note": "For the W antisite with a vacancy: The potential's search left paths untried or unsettled that might be lower along c. The search found other magnetic states, lower by up to 0.08 eV in r²SCAN. Their energies are used, but their structures weren't relaxed again. r²SCAN tends to overstate metals' magnetism. This crystal has few states at its Fermi level, so its defects' energies settle slowly with the cell. ", "r²SCAN": 6.65, "PBEsol": 6.35, "RPBE": 5.92}, {"member": "0.2 at.% more Si", "note": "For the Si antisite with a vacancy: The potential's search left paths untried or unsettled that might be lower. This crystal has few states at its Fermi level, so its defects' energies settle slowly with the cell. ", "r²SCAN": 5.43, "PBEsol": 5.1, "RPBE": 5.04}], "agreement": {"margin": 0.05, "all methods": {"on_each_member's_sign": {"agree": 3, "disagree": 0}, "on_each_pair's_order": {"agree": 3, "disagree": 0}}, "PBEsol against r²SCAN": {"on_each_member's_sign": {"agree": 3, "disagree": 0}, "on_each_pair's_order": {"agree": 3, "disagree": 0}, "mean_difference": -0.22, "mean_absolute_difference_as_percent_of_the_mean_size": 5.0, "mean_absolute_difference_in_changes_between_members_as_percent_of_their_mean_size": 5.5}, "RPBE against r²SCAN": {"on_each_member's_sign": {"agree": 3, "disagree": 0}, "on_each_pair's_order": {"agree": 3, "disagree": 0}, "mean_difference": -0.413, "mean_absolute_difference_as_percent_of_the_mean_size": 9.3, "mean_absolute_difference_in_changes_between_members_as_percent_of_their_mean_size": 11.3}}}, {"quantity": "the activation energy for carrying whole formula units through the bulk, in the direction where it's least, in eV", "methods_and_checks": ["Plane-wave DFT, on the structures of each member's meta-GGA, which began from a learned potential's search. PBEsol and RPBE are single points. An activation energy is the slope of the net transport's Arrhenius plot at 300 °C, with dilute defects in equilibrium, and includes their formation. In a compound a tracer's can be lower. This method missed its lab check. The main method differed from the measured values of 12 energies of vacancies' formation and migration by 12% on average; 5 elements' activation energies of self-diffusion by 3% on average; 5 elements' diffusion coefficients at high temperatures by a factor of 6.9 on average (all too low); 7 tracers' activation energies in compounds by 27% on average (5 too high); and 4 tracers' diffusion coefficients in compounds by a factor of 110 on average (all too low). Those are in Al, Co, Cu, Mo, MoSi2, Ni2Si, Ni3Al, NiAl, TiAl and W, and we found no firm value for Ru, Rh or Ir. Only the compounds' tracers were outside our limits. Compounds were taken as exactly stoichiometric, though a slight excess of one element can move their energies by more than these misses."], "members": [{"member": "0.2 at.% more W", "note": "For the W antisite with a vacancy: The potential's search left paths untried or unsettled that might be lower along c. The search found other magnetic states, lower by up to 0.08 eV in r²SCAN. Their energies are used, but their structures weren't relaxed again. r²SCAN tends to overstate metals' magnetism. This crystal has few states at its Fermi level, so its defects' energies settle slowly with the cell. ", "r²SCAN": 1.26, "PBEsol": 1.3, "RPBE": 1.12}, {"member": "stoichiometric", "note": "For the W antisite with a vacancy: The potential's search left paths untried or unsettled that might be lower along c. The search found other magnetic states, lower by up to 0.08 eV in r²SCAN. Their energies are used, but their structures weren't relaxed again. r²SCAN tends to overstate metals' magnetism. This crystal has few states at its Fermi level, so its defects' energies settle slowly with the cell. ", "r²SCAN": 6.65, "PBEsol": 6.35, "RPBE": 5.92}, {"member": "0.2 at.% more Si", "note": "For the Si antisite with a vacancy: The potential's search left paths untried or unsettled that might be lower. This crystal has few states at its Fermi level, so its defects' energies settle slowly with the cell. ", "r²SCAN": 5.43, "PBEsol": 5.1, "RPBE": 5.04}], "agreement": {"margin": 0.05, "all methods": {"on_each_member's_sign": {"agree": 3, "disagree": 0}, "on_each_pair's_order": {"agree": 3, "disagree": 0}}, "PBEsol against r²SCAN": {"on_each_member's_sign": {"agree": 3, "disagree": 0}, "on_each_pair's_order": {"agree": 3, "disagree": 0}, "mean_difference": -0.197, "mean_absolute_difference_as_percent_of_the_mean_size": 5.0, "mean_absolute_difference_in_changes_between_members_as_percent_of_their_mean_size": 6.9}, "RPBE against r²SCAN": {"on_each_member's_sign": {"agree": 3, "disagree": 0}, "on_each_pair's_order": {"agree": 3, "disagree": 0}, "mean_difference": -0.42, "mean_absolute_difference_as_percent_of_the_mean_size": 9.4, "mean_absolute_difference_in_changes_between_members_as_percent_of_their_mean_size": 10.9}}}]}